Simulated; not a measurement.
{"property": "nucleation of a metal on a surface: a small cluster, flat against heaped", "metal": "Nb", "atoms": 5, "substrate": "θ-TaN(0001), with a full layer of NH in the places of the next N", "series": ["Nb clusters on θ-TaN(0001), with a full layer of NH in the places of the next N, by the number of atoms", "Clusters of 5 atoms on θ-TaN(0001), with a full layer of NH in the places of the next N, by the metal", "Clusters of 5 Nb atoms, by the substrate"], "slab": "The slab was cut from the bulk crystal, with 7 atomic layers, and Ta outermost on both sides before its top was covered. The lowest 3 are held at the bulk's places. Its cell has 108 atoms. θ-TaN has the structure of WC, and isn't the usual hexagonal phase, ε. Barrier films are mostly cubic or amorphous. The full, ordered layer is an idealised ending.", "method": "Plane-wave PAW DFT, with a dipole correction, a 3×3 k-mesh and 0.15 eV of Gaussian smearing, from which the energies are extrapolated to none. PBEsol (cutoff 510 eV) chose the structures. r²SCAN+rVV10 (510 eV) and RPBE (510 eV) relaxed those again wherever they give a value, with no wider search. All are on r²SCAN+rVV10's lattice. In the DFT code each final energy had a search for lower electronic states with collinear spins, which doesn't try every magnetic order. There is no spin–orbit, zero-point or thermal term, and no vibrations were calculated. The free atom is in each method's lowest state, which needn't be the real atom's.", "search": "The learned potentials PET-MAD-S v1.6.0 and PET-OMat-S v1.0.0 (with D3) and a third one relaxed 566 random, grown and altered starts, some of them as deep as the lone adatom, and any that split or came within 4.3 Å of its periodic image was dropped. PBEsol at 450 eV on a 2×2 k-mesh shifted off Γ began to relax 24 of their low structures, and went on with 18, of which 6 had the full settings. A potential also chose some of the relaxations' steps, but every structure here ends on DFT's own forces (at most 0.06 eV/Å, or 0.08 in the other relaxed methods).", "definitions": "A cluster is heaped if an atom sits on top of others, or stands over 1.2 Å above one and clearly further from the slab, so an upright one counts. Any other is called flat, and can be tilted, puckered or even three-dimensional. Either may be a saddle. One under which a bond of the slab has parted counts apart, as reacted. Reactions, alloying and defects weren't searched for. But for their difference, the energies are of the lower of flat and heaped, and a positive binding is a gain.", "known_errors": "This method missed our own marks against measurements. In r²SCAN+rVV10, dimers' binding on metals had a median error of 47% (0.09 eV; always guessing the measured median gives 34%), too strong in 6 of 14, with the right sign in 10 of 11 changes over 0.1 eV. Lone atoms' binding, nearly all on metals, had a median error of 26% (0.53 eV; always guessing the measured median gives 15%), too strong in 21 of 26, with the right sign in 48 of 62 changes over 0.1 eV. Whether the flat cluster of six is the lower gave the observed wetting in 50 of 59 pairs, and wrongly said 'wets' in 9 and 'does not wet' in 0, while guessing that metals alone are wetted gets 50. No nitride, silica or passivated face was among these. A search of twice the effort from another seed, on 25 random pairs of this sort, ended over 0.1 eV lower for 8 of 129 structures and as much higher for 1 (by at most 1.2 eV, or 11% of that one's binding against free atoms). It found 6 forms that the first hadn't, and missed 3. With a denser mesh (and a metal one layer thicker) or a wider sheet, the binding per atom of 12 clusters of four against free atoms moved by at most 0.09 eV (2%). Heaped less flat moved by at most 0.11 eV (10% of its mean size), but for one case whose new search missed the lowest heap, by 2.0 eV.", "doubts": ["Some of these results are doubtful; see the notes after them."], "changes_of_form": ["In r²SCAN+rVV10 the heaped cluster reacted with the surface.", "In RPBE the heaped cluster reacted with the surface.", "Of the heaped structures that PBEsol followed, 9 reacted with the surface. So the one that is given may be barely stable, or a saddle."], "forms_not_found": {"flat": "Of the flat structures that PBEsol followed, 3 reacted with the surface and 1 fell apart."}, "structures_in_PBEsol": {"surface_cell_ang": [[10.15, 0.0], [-5.07, 8.79]], "heaped": {"shape": "planar", "raised_atoms": 2, "distances_between_neighbours_ang": [2.12, 2.65, 2.65, 2.72, 2.72, 2.96, 2.96], "each_atom's_nearest_in_the_slab_ang": ["N 2.06, N 2.20, N 2.20, H 2.23", "H 3.19, H 3.47", "H 3.19, H 3.47", "N 2.03, N 2.04, N 2.19, H 2.27", "N 2.03, N 2.04, N 2.19, H 2.27"], "heights_over_the_clean_slab's_highest_atom_but_H_ang": [1.13, 3.54, 3.54, 1.14, 1.14], "largest_move_of_a_slab_atom_but_H_ang": 0.82, "bader_charge_e": 2.51, "atoms'_Hirshfeld_moments_muB": [0.0, 0.0, 0.0, 0.0, 0.0], "moment_of_the_cell_muB": 0.0, "work_function_eV": 3.17, "binding_within_the_cluster_lifted_off_and_frozen_eV": 17.51, "binding_of_that_frozen_cluster_to_the_slab_eV": 10.42, "distance_to_its_periodic_image_ang": 6.2, "atoms_from_its_middle_ang": ["Nb 0.13 -0.22 -0.97", "Nb -1.13 -0.16 1.44", "Nb 0.71 0.90 1.44", "Nb 2.44 1.07 -0.96", "Nb -2.14 -1.58 -0.96"], "nearest_slab_atoms_ang": ["N -0.34 -2.28 -1.57", "N 2.15 -0.85 -1.57", "N 1.84 2.72 -1.99", "N -3.27 -0.23 -1.99", "N -0.74 1.28 -2.07", "N -3.19 -3.22 -1.96", "N 4.38 1.15 -1.96", "H -0.98 1.70 -1.14", "H 1.50 3.13 -1.09", "H -3.46 0.26 -1.09", "H 4.90 1.26 -1.07", "H -3.54 -3.61 -1.07", "H 0.05 -3.02 -0.96", "H 2.60 -1.55 -0.96", "Ta -1.56 -0.21 -3.34", "Ta 0.96 1.25 -3.34", "Ta 1.05 -1.82 -3.21", "Ta -1.47 -3.26 -3.26", "Ta 3.56 -0.35 -3.26", "Ta -4.05 -1.75 -3.32", "Ta 3.54 2.63 -3.32"]}, "reacted": {"shape": "planar", "distances_between_neighbours_ang": [2.64, 2.79, 2.8, 2.83, 2.85, 2.92, 3.01], "each_atom's_nearest_in_the_slab_ang": ["H 1.96, N 2.00, H 2.01, N 2.11, H 2.12, N 2.28", "N 1.95, H 1.97, H 1.98, N 2.01, N 2.19", "H 1.95, H 1.95, H 2.00, N 2.12, N 2.14, N 2.16", "H 1.97, N 1.97, H 1.98, N 2.00, N 2.15", "H 1.94, H 1.96, H 1.97, N 2.11, N 2.16, N 2.25"], "heights_over_the_clean_slab's_highest_atom_but_H_ang": [1.39, 1.21, 1.39, 1.22, 1.48], "slab_bonds_parted": {"H–N": 6}, "largest_move_of_a_slab_atom_but_H_ang": 0.14, "bader_charge_e": 7.74, "atoms'_Hirshfeld_moments_muB": [0.0, 0.0, 0.1, 0.3, 0.0], "moment_of_the_cell_muB": 0.7, "work_function_eV": 3.71, "distance_to_its_periodic_image_ang": 5.3, "atoms_from_its_middle_ang": ["Nb 0.35 2.05 0.05", "Nb 2.87 0.58 -0.13", "Nb 0.54 -0.95 0.06", "Nb -1.92 -2.26 -0.12", "Nb -1.84 0.57 0.14"], "nearest_slab_atoms_ang": ["H -1.32 2.20 1.08", "H 2.03 -0.55 1.26", "H -0.49 -2.10 1.24", "N 2.20 2.01 -1.28", "H -0.25 0.43 1.27", "H 1.98 1.74 1.19", "H -2.40 -0.94 1.27", "N -2.82 -0.91 -1.24", "N -0.26 3.45 -1.24", "N -0.27 -2.42 -1.24", "N 2.24 -0.96 -1.25", "N -0.28 0.54 -1.28", "N -2.82 -3.88 -1.22", "N -2.82 1.94 -1.22", "N 4.78 0.51 -1.20", "H -3.11 -4.34 -0.32", "H 5.29 0.49 -0.29", "H -3.08 2.64 -0.49", "Ta 1.42 0.51 -2.62", "Ta -1.13 -0.95 -2.61", "Ta 3.95 1.99 -2.55", "Ta -3.68 -2.41 -2.54", "Ta -1.13 1.99 -2.58", "Ta -1.12 -3.89 -2.55", "Ta 3.95 -0.97 -2.54", "Ta 1.42 -2.42 -2.54", "Ta 1.41 3.45 -2.56", "Ta -3.68 0.51 -2.54"]}}, "lone_adatom": {"binding_against_the_free_atom_eV": {"PBEsol": 5.9, "r²SCAN+rVV10": 5.12, "RPBE": 4.41}, "in_PBEsol": {"each_atom's_nearest_in_the_slab_ang": ["N 1.97, N 1.97, N 1.97"], "heights_over_the_clean_slab's_highest_atom_but_H_ang": [1.08], "largest_move_of_a_slab_atom_but_H_ang": 0.16, "bader_charge_e": 1.27, "atoms'_Hirshfeld_moments_muB": [0.7], "moment_of_the_cell_muB": 0.9, "work_function_eV": 2.78}}, "free_atom's_unpaired_electrons": {"PBEsol": 5.0, "r²SCAN+rVV10": 5.0, "RPBE": 5.0}, "bulk_metal_cohesive_energy_eV": {"PBEsol": 7.7, "r²SCAN+rVV10": 6.76, "RPBE": 6.39}, "clean_slab_in_PBEsol": {"work_function_eV": 2.85}, "other_runs": "Those of the lone adatom, the clean slab and the other references are in this pair's record of two atoms, and each smaller cluster's in its own.", "notes_on_the_results": {"doubts": ["With 5 Nb, a heaped structure that was about 0.9 eV lower on the rough settings didn't keep that form as it was relaxed further. So the heaped one that is left lies high, and the energies that would rest on it are left out.", "With 4 and 5 Nb a learned potential gave a lower structure that came too near its periodic image, such as an endless chain, so a larger cell may hold a lower and longer shape.", "With 1, 2, 3, 4 and 5 Nb a reacted structure lies lower in PBEsol, so the intact ones that the energies use are only metastable.", "The program questioned the state or energy of the flat cluster of 4 in r²SCAN+rVV10 (lower_energy_magnetic_state, unconfirmed_state), the heaped cluster of 4 in r²SCAN+rVV10 (unconfirmed_state), the free atom in PBEsol (fractionally_occupied_shell) and the clean slab in r²SCAN+rVV10 (lower_energy_magnetic_state).", "The clean slab is magnetic in r²SCAN+rVV10, which may be an artefact, and the energies there include whatever of that magnetism the metal quenches."]}, "run_times": ["relaxations with a learned potential, and not DFT, 5 runs (113 atoms): 1 to 29 s each on one shared H100.", "search for a cluster's structures on the learned potential PET-MAD-S v1.6.0 (113 atoms): 765 s on 8 vCPUs (Intel Xeon).", "search for a cluster's structures on the learned potential PET-OMat-S v1.0.0 (113 atoms): 697 s on 8 vCPUs (AMD EPYC).", "PBEsol points of a first look at a cluster, in the DFT code, 8 runs (113 atoms): 10 to 42 s each on one H100.", "PBEsol points of a first look at a cluster (first steps chosen on PET-MAD-S v1.6.0, corrected to them), in the DFT code, 7 runs (113 atoms): 18 to 24 s each on one H100.", "PBEsol points of a first look at a cluster (first steps chosen on PET-OMat-S v1.0.0, corrected to them), in the DFT code, 9 runs (113 atoms): 17 to 28 s each on one H100.", "PBEsol points that relax a cluster (first steps chosen on PET-OMat-S v1.0.0, corrected to them), in the DFT code, 7 runs (113 atoms): 26 to 56 s each on one H100.", "PBEsol points that relax a cluster (first steps chosen on PET-MAD-S v1.6.0, corrected to them), in the DFT code, 4 runs (113 atoms): 22 to 77 s each on one H100.", "PBEsol points that relax a cluster, in the DFT code, 4 runs (113 atoms): 17 to 46 s each on one H100.", "PBEsol points that relax a cluster, with the search for lower states, in the DFT code, 6 runs (113 atoms): 51 to 104 s each on one H100.", "search for a cluster's structures at the lone adatom's depth, on the learned potential PET-MAD-S v1.6.0, 3 runs (113 atoms): 203 to 330 s each on 16 vCPUs (AMD EPYC, Intel Xeon).", "search for a cluster's structures at the lone adatom's depth, on the learned potential PET-OMat-S v1.0.0, 3 runs (113 atoms): 136 to 189 s each on 16 vCPUs (AMD EPYC, Intel Xeon).", "PBEsol points that relax a cluster, with the search for lower states (first steps chosen on PET-MAD-S v1.6.0, corrected to them), in the DFT code (113 atoms): 114 s on one H100.", "r²SCAN+rVV10 points that relax a cluster, with the search for lower states, in the DFT code (113 atoms): 234 s on one H100.", "RPBE points that relax a cluster, with the search for lower states, in the DFT code (113 atoms): 81 s on one H100.", "PBEsol single points of a cluster lifted off its slab, with the search for lower states, in the DFT code (5 atoms): 10 s on one H100."]}